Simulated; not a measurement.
{"material": "amorphous Ge₂₀Sb₉Te₄₁.₉S₂₉.₁", "family": "chalcogenide glasses", "design": {"Ge": 20, "As": 0, "Sb": 9, "Si": 0, "Ga": 0, "chalcogens": {"Te": 59, "S": 41}}, "nominal_atomic_percent": {"Ge": 20, "Sb": 9, "Te": 41.89, "S": 29.11}, "method": "One small cell of this glass, which a learned potential quenched from the melt. r²SCAN-D3 in the DFT code relaxed the atoms without spin, in a cell whose volume the potential had set, and HSE06 was run on the result. A gap lies between a cell's highest filled and lowest empty levels at Γ. The gap without tail states leaves about four orbitals per hundred atoms out of each band. The formation energy is from the elements' crystals, with no correction. The quench is many orders of magnitude faster than any real melt's, and the glass has no hydrogen or pores, so a deposited film may be denser or lighter. This composition may crystallise or unmix when it is really melted. In tests r²SCAN-D3 lowered the potential's resting cells by 20 to 75 meV/atom, so the potential's structures are approximate.", "check_against_measurements": "None of these values has been checked against measurements.", "atoms_in_the_cell": {"Ge": 16, "S": 23, "Sb": 8, "Te": 34}, "shows_crystalline_order": false, "formation_energy_ev_per_atom": -0.082, "r2scan_gap_ev": 0.667, "r2scan_gap_without_tail_states_ev": 1.134, "hse06_gap_ev": 1.029, "hse06_gap_without_tail_states_ev": 1.551, "relaxation": {"converged": true, "steps": 19, "energy_change_ev": -2.359, "largest_force_left_ev_per_angstrom": 0.044}, "structure_from_the_learned_potential": {"cubic_cell_side_angstrom": 13.795, "positions_angstrom": {"Ge": [[9.146, 12.557, 10.812], [4.766, 8.089, 10.285], [10.037, 9.486, 8.151], [2.593, 9.771, 7.032], [6.609, 11.276, 1.366], [5.759, 10.002, 8.284], [9.547, 6.197, 1.643], [13.785, 1.49, 5.34], [10.334, 12.251, 0.588], [4.201, 10.662, 11.831], [1.049, 1.23, 2.183], [12.522, 8.497, 10.912], [9.499, 3.092, 13.35], [13.406, 10.806, 8.306], [7.443, 1.057, 9.66], [11.604, 5.506, 12.711]], "S": [[6.174, 9.971, 10.672], [2.875, 9.059, 10.956], [0.758, 11.128, 6.422], [9.954, 7.037, 3.655], [7.096, 10.553, 3.426], [13.082, 6.344, 11.246], [5.483, 0.587, 8.692], [7.588, 0.304, 11.741], [0.328, 12.215, 9.86], [5.005, 7.872, 8.076], [1.034, 0.133, 0.216], [9.182, 0.026, 8.795], [12.963, 0.518, 7.175], [6.568, 13.466, 1.798], [9.562, 5.038, 11.975], [11.267, 11.369, 7.967], [13.719, 8.702, 9.001], [3.523, 12.708, 11.392], [7.514, 3.264, 9.363], [11.414, 6.92, 0.63], [4.097, 11.415, 7.856], [0.03, 13.729, 3.71], [9.426, 3.997, 1.757]], "Sb": [[0.973, 9.836, 3.063], [6.079, 4.912, 1.964], [8.445, 6.251, 5.433], [1.318, 0.079, 8.306], [6.542, 12.826, 4.198], [3.006, 5.288, 12.518], [5.361, 2.977, 8.185], [3.477, 13.671, 13.772]], "Te": [[13.72, 7.512, 4.272], [11.215, 7.459, 6.903], [8.482, 10.563, 13.557], [3.655, 9.593, 4.401], [4.331, 10.232, 0.624], [9.901, 13.627, 4.622], [13.786, 3.712, 2.217], [9.922, 8.868, 10.696], [7.885, 10.245, 6.824], [2.308, 6.514, 5.227], [10.128, 0.648, 1.976], [7.327, 7.135, 0.705], [11.774, 10.569, 2.043], [10.18, 5.713, 8.776], [8.782, 3.351, 5.348], [11.298, 3.381, 7.777], [5.844, 6.62, 4.413], [3.564, 1.524, 2.856], [2.431, 2.472, 5.86], [13.396, 10.127, 12.822], [12.169, 2.381, 10.395], [3.949, 2.492, 12.298], [10.931, 11.009, 4.633], [6.48, 2.813, 13.556], [5.533, 5.95, 11.458], [12.654, 3.148, 13.303], [12.272, 3.51, 4.633], [3.475, 5.839, 1.43], [1.208, 8.452, 0.57], [6.138, 2.579, 5.421], [1.15, 2.225, 10.227], [1.427, 4.721, 7.171], [11.482, 13.044, 12.187], [3.656, 12.56, 4.102]]}}, "structure_relaxed_by_dft": {"cubic_cell_side_angstrom": 13.795, "positions_angstrom": {"Ge": [[9.007, 12.434, 10.622], [4.903, 8.013, 10.452], [10.415, 9.343, 8.132], [2.954, 9.517, 6.814], [6.632, 11.184, 1.352], [6.102, 9.856, 8.287], [9.382, 6.074, 1.707], [13.758, 1.68, 5.266], [10.413, 12.081, 0.518], [4.264, 10.735, 11.836], [1.151, 1.517, 2.117], [12.65, 8.519, 11.082], [9.294, 2.928, 13.154], [13.71, 10.767, 8.453], [7.343, 0.998, 9.585], [11.519, 5.452, 12.793]], "S": [[6.291, 9.93, 10.68], [3.016, 9.16, 10.789], [1.052, 10.955, 6.562], [9.904, 6.703, 3.8], [6.866, 10.553, 3.495], [13.141, 6.363, 11.529], [5.285, 0.602, 8.75], [7.523, 0.192, 11.626], [0.591, 12.408, 9.793], [5.44, 7.694, 8.321], [1.145, 0.41, 0.191], [9.038, 13.793, 8.628], [13.099, 0.461, 6.994], [6.575, 13.414, 1.624], [9.527, 5.003, 11.968], [11.552, 11.281, 8.076], [0.08, 8.668, 9.19], [3.683, 12.768, 11.529], [7.346, 3.242, 9.382], [11.33, 6.79, 0.762], [4.677, 11.227, 7.397], [0.124, 0.209, 3.591], [9.257, 3.849, 1.623]], "Sb": [[0.664, 9.846, 2.727], [5.981, 5.291, 2.519], [8.262, 6.367, 5.646], [1.531, 0.038, 8.021], [6.208, 12.88, 4.037], [3.111, 4.878, 12.761], [5.1, 3.018, 8.466], [3.623, 13.721, 0.317]], "Te": [[13.236, 7.731, 4.083], [11.426, 7.273, 6.885], [8.396, 10.677, 13.374], [3.341, 9.723, 3.967], [4.434, 9.977, 0.525], [9.678, 13.436, 4.4], [13.556, 3.878, 2.144], [10.078, 8.793, 10.647], [8.259, 10.182, 6.9], [1.825, 6.863, 5.3], [10.41, 0.469, 1.903], [7.249, 7.32, 0.987], [10.959, 10.057, 2.219], [10.276, 5.772, 8.971], [8.397, 3.473, 5.401], [10.802, 3.26, 8.018], [5.651, 6.941, 4.821], [3.656, 1.863, 2.64], [2.272, 2.927, 5.612], [13.5, 10.252, 12.825], [12.409, 2.19, 10.154], [4.505, 2.347, 12.408], [11.401, 11.262, 4.633], [6.681, 3.117, 0.23], [5.512, 5.813, 11.612], [12.668, 3.117, 13.271], [12.019, 3.504, 4.606], [3.292, 5.622, 1.673], [1.259, 8.338, 0.417], [5.727, 2.898, 5.649], [1.336, 2.385, 9.742], [1.231, 4.949, 7.192], [11.496, 12.926, 12.123], [3.351, 12.606, 3.697]]}}, "run_times": ["a learned potential's quench at 0.5 K/ps in LAMMPS, 4 melts to a run, 4 runs (399 to 401 atoms): 7,702 to 8,303 s each on 4 vCPUs (AMD EPYC).", "a learned potential's quench of 6 small cells in LAMMPS (82 atoms): 253 s on 4 vCPUs (AMD EPYC).", "r²SCAN-D3 relaxation, 6 runs (78 to 82 atoms): 109 to 722 s each on 16 vCPUs (AMD EPYC, Intel Xeon).", "r²SCAN-D3 single point, 6 runs (78 to 82 atoms): 8 to 36 s each on 16 vCPUs (AMD EPYC, Intel Xeon).", "HSE06 single point, 6 runs (78 to 82 atoms): 48 to 117 s each on 16 vCPUs (Intel Xeon)."]}